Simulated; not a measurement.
{"series": "Pairs of Ga on a site of Si with a defect on a site of Si in α-quartz, at the charge -1", "what_changes": "the partner", "about": "These values are gathered from the members' own records, and the series may have further members that aren't given here. A pair of members is compared in the methods that have both. The methods disagree on it if two put it in opposite orders, each by more than any stated margin, and it's otherwise too close to tell if one is within that margin. Signs are counted likewise. A percentage is null where the mean size is within the margin. Agreement between methods doesn't show that they're right.", "quantities": [{"quantity": "the relaxation volume with the Fermi level tied to the valence band's edge, in Å³", "methods_and_checks": ["Plane-wave PAW DFT, from supercells' stresses, with each method on its own lattice. Against measurements, and as a share of their mean size, HSE06 missed the volumes of 12 dopants in Si, Ge, GaAs and diamond by 20% on average, the pressure shifts of 16 levels in Si, Ge, GaAs and InP by 19%, and the traceless dipoles of 6 defects in Si and diamond by 26%, with every clear sign right. Most of those levels' shifts are largely the band's own. No other host was checked, and so no oxide or nitride."], "members": [{"member": "Al on a site of Si", "note": "This volume may depend on the supercell."}, {"member": "B on a site of Si", "note": "This volume may depend on the supercell."}, {"member": "C on a site of Si", "note": "This volume may depend on the supercell."}, {"member": "Ga on a site of Si", "note": "This volume may depend on the supercell."}, {"member": "Mg on a site of Si", "note": "This volume probably depends on the supercell."}, {"member": "Sn on a site of Si", "note": "In the search this pair lay above its separated parts at every Fermi level, so it isn't bound, and would last only while they can't move.", "HSE06": 22.3, "DD-r²SCAN": 24.0, "r²SCAN": 23.2}]}]}